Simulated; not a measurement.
{"series": "Adsorption of O3 on fluorinated crystalline oxides", "what_changes": "the oxide", "about": "These values are gathered from the members' own records, and the series may have further members that aren't given here. A pair of members is compared in the methods that have both. The methods disagree on it if two put it in opposite orders, each by more than any stated margin, and it's otherwise too close to tell if one is within that margin. Signs are counted likewise. A percentage is null where the mean size is within the margin. Agreement between methods doesn't show that they're right.", "quantities": [{"quantity": "adsorption energy, in eV", "methods_and_checks": ["Plane-wave PAW DFT, with one adsorbate in a periodic slab's cell. A learned potential proposed the poses, r²SCAN+rVV10 relaxed the best, and the other functionals took its lowest structure, which they relaxed again on metals and left as it was elsewhere, so another form may be lower in them. Each value is for the lowest structure found in which the adsorbate stays whole, counted from the clean slab and the free adsorbate, and is negative for binding. A member that reacted in every start, or in effect in its lowest structure, is missing. Reactions weren't searched for and no barrier was calculated, so a member with no remark on a lower product may be only metastable too. Members can also differ in their cell, as each one's coverage shows, and unlike surfaces in their slab's thickness and in how fully they're ended."], "members": [{"member": "fluorinated MgO(111), with 13.1 bridging F per nm²", "note": "1.1 per nm²; no bond to the surface; its class is unchecked against measurements", "r²SCAN+rVV10": -0.18, "rev-vdW-DF2": -0.12, "RPBE-D3": -0.12, "HSE06-D3": -0.15, "ωB97M-V": -0.15}, {"member": "fluorinated α-Al₂O₃(0001), with 15.3 bridging F per nm²", "note": "0.7 per nm²; no bond to the surface; its class is unchecked against measurements", "r²SCAN+rVV10": -0.21, "rev-vdW-DF2": -0.14, "RPBE-D3": -0.12, "HSE06-D3": -0.14, "ωB97M-V": -0.18}, {"member": "α-cristobalite SiO₂(101) with 4.9 F per nm²", "note": "0.6 per nm²; no bond to the surface; its class is unchecked against measurements", "r²SCAN+rVV10": -0.29, "rev-vdW-DF2": -0.2, "RPBE-D3": -0.15, "HSE06-D3": -0.18, "ωB97M-V": -0.26}, {"member": "fluorinated anatase TiO₂(101), with 5.2 terminal F and 5.2 bridging F per nm²", "note": "0.9 per nm²; no bond to the surface; its class is unchecked against measurements", "r²SCAN+rVV10": -0.24, "rev-vdW-DF2": -0.15, "RPBE-D3": -0.12, "HSE06-D3": -0.17, "ωB97M-V": -0.21}, {"member": "fluorinated wurtzite ZnO(10-10), with 11.9 F per nm²", "note": "0.7 per nm²; O partly bonded to the surface's Zn at 2.41 Å; counted from a metastable form of the clean slab; its class is unchecked against measurements", "r²SCAN+rVV10": -0.62, "rev-vdW-DF2": -0.38, "RPBE-D3": -0.22, "HSE06-D3": -0.18, "ωB97M-V": -0.31}, {"member": "fluorinated β-Ga₂O₃(010), with 2.9 terminal F and 8.7 bridging F per nm²", "note": "0.7 per nm²; O bonded to the surface's Ga at 2.08 Å; counted from a metastable form of the clean slab; its class is unchecked against measurements", "r²SCAN+rVV10": -0.85, "rev-vdW-DF2": -0.63, "RPBE-D3": -0.41, "HSE06-D3": -0.6, "ωB97M-V": -0.73}, {"member": "fluorinated rutile GeO₂(110), with 5.6 terminal F and 5.6 bridging F per nm²", "note": "0.9 per nm²; no bond to the surface; its class is unchecked against measurements", "r²SCAN+rVV10": -0.28, "rev-vdW-DF2": -0.2, "RPBE-D3": -0.15, "HSE06-D3": -0.19, "ωB97M-V": -0.25}, {"member": "fluorinated bixbyite Y₂O₃(111), with 3.1 bridging F per nm²", "note": "0.5 per nm²; O bonded to the surface's Y at 2.53 Å; its class is unchecked against measurements; its own record has a doubt", "r²SCAN+rVV10": -1.12, "rev-vdW-DF2": -1.05, "RPBE-D3": -0.75, "HSE06-D3": -0.55}, {"member": "fluorinated monoclinic ZrO₂(-111), with 18.0 F per nm²", "note": "0.8 per nm²; O bonded to the surface's Zr at 2.63 Å; counted from a metastable form of the clean slab; its class is unchecked against measurements", "r²SCAN+rVV10": -0.52, "rev-vdW-DF2": -0.33, "RPBE-D3": -0.07, "HSE06-D3": -0.32, "ωB97M-V": -0.47}, {"member": "fluorinated bixbyite In₂O₃(111), with 3.4 bridging F per nm²", "note": "0.6 per nm²; O bonded to the surface's In at 2.36 Å; its class is unchecked against measurements", "r²SCAN+rVV10": -0.82, "rev-vdW-DF2": -0.63, "RPBE-D3": -0.43, "HSE06-D3": -0.42, "ωB97M-V": -0.47}, {"member": "fluorinated rutile SnO₂(110), with 4.7 terminal F and 4.7 bridging F per nm²", "note": "0.8 per nm²; no bond to the surface; its class is unchecked against measurements", "r²SCAN+rVV10": -0.36, "rev-vdW-DF2": -0.23, "RPBE-D3": -0.14, "HSE06-D3": -0.2, "ωB97M-V": -0.3}, {"member": "fluorinated hexagonal La₂O₃(0001), with 15.0 F per nm²", "note": "0.8 per nm²; O bonded to the surface's La at 2.52 Å, with 1 La–F bond of the slab opened; counted from a metastable form of the clean slab; its class is unchecked against measurements", "r²SCAN+rVV10": -0.72, "rev-vdW-DF2": -0.34, "RPBE-D3": 0.0, "HSE06-D3": -0.32, "ωB97M-V": -0.45}, {"member": "fluorinated monoclinic HfO₂(-111), with 18.3 F per nm²", "note": "0.8 per nm²; O bonded to the surface's Hf at 2.60 Å; counted from a metastable form of the clean slab; its class is unchecked against measurements", "r²SCAN+rVV10": -0.52, "rev-vdW-DF2": -0.3, "RPBE-D3": -0.03, "HSE06-D3": -0.3, "ωB97M-V": -0.46}], "agreement": {"margin": 0.05, "all methods": {"on_each_member's_sign": {"agree": 11, "disagree": 0, "too_close_to_tell": 2}, "on_each_pair's_order": {"agree": 28, "disagree": 19, "too_close_to_tell": 31}}, "rev-vdW-DF2 against r²SCAN+rVV10": {"on_each_member's_sign": {"agree": 13, "disagree": 0}, "on_each_pair's_order": {"agree": 64, "disagree": 0, "too_close_to_tell": 14}, "mean_difference": 0.156, "mean_absolute_difference_as_percent_of_the_mean_size": 30.2, "mean_absolute_difference_in_changes_between_members_as_percent_of_their_mean_size": 30.8}, "RPBE-D3 against r²SCAN+rVV10": {"on_each_member's_sign": {"agree": 11, "disagree": 0, "too_close_to_tell": 2}, "on_each_pair's_order": {"agree": 40, "disagree": 17, "too_close_to_tell": 21}, "mean_difference": 0.309, "mean_absolute_difference_as_percent_of_the_mean_size": 59.7, "mean_absolute_difference_in_changes_between_members_as_percent_of_their_mean_size": 66.9}, "HSE06-D3 against r²SCAN+rVV10": {"on_each_member's_sign": {"agree": 13, "disagree": 0}, "on_each_pair's_order": {"agree": 51, "disagree": 2, "too_close_to_tell": 25}, "mean_difference": 0.232, "mean_absolute_difference_as_percent_of_the_mean_size": 44.7, "mean_absolute_difference_in_changes_between_members_as_percent_of_their_mean_size": 57.7}, "ωB97M-V against r²SCAN+rVV10": {"on_each_member's_sign": {"agree": 12, "disagree": 0}, "on_each_pair's_order": {"agree": 48, "disagree": 2, "too_close_to_tell": 16}, "mean_difference": 0.114, "mean_absolute_difference_as_percent_of_the_mean_size": 24.4, "mean_absolute_difference_in_changes_between_members_as_percent_of_their_mean_size": 44.1}}}]}